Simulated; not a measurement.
{"property": "segregation of a dopant, solute or vacancy to a planar fault", "host": "BP", "host_structure": "zinc-blende", "fault": "coherent twin boundary on (1 1 1)", "guest": "Sb on a site of B, neutral", "series": ["Guests on sites of B at the coherent twin boundary on (1 1 1) in zinc-blende BP"], "definition": "A segregation energy is that of the cell with the guest at a site, less that with it at the reference, 8.8 Å from the fault's middle. A negative one means that the fault binds the guest. The twin is a rotated one, which keeps the crystal's polarity. The record is for this charge alone, which needn't be the stable one.", "method": "r²SCAN in VASP 6.6.1, with plane waves and PAW, in a fixed periodic cell of 336 sites, in which the faults lie 18 Å apart and the guest 11.1 Å from its images. The learned potential PET-MAD, which knows no charge, relaxed 24 starts, with the guest or its neighbours pushed off each site. r²SCAN relaxed every atom, from each ideal site, and from six pushes of the guest or a neighbour, shaken and without symmetry. It took the PAW files P, B and Sb_GW, and our own optimiser moved the atoms. Any Bader charges are critic2's, on VASP's grid, and any moments are within the PAW spheres. The plane waves had a cutoff of 400 eV, with Gaussian smearing of 0.01 eV, and energies are taken to zero width. The k-mesh was 2×2×1, shifted off Γ. Each final structure was run with and without spin, unless it had closed shells and a gap of over 0.4 eV, and the lower state kept. HSE06 and PBEsol repeated the main sites as single points on r²SCAN's structures, at 400 and 400 eV. The structures were scaled by 0.998 for PBEsol, which brings the pure host to that functional's own volume. HSE06 began from r²SCAN's spin, at the one k-point (¼, ¼, ¼) and with a coarser grid for the orbitals, and its energies add r²SCAN's change from those to its own mesh and grid. There is no spin–orbit coupling, and no vibration or temperature. Neighbours are listed out to 2.39 Å, or to 1.22 times the nearest one's distance if that is more. The clean fault's and the perfect crystal's values are from smaller cells, with their own meshes and cutoffs.", "known_errors": "No segregation energy has been checked against a measurement. Wider or longer cells moved ten guests' energies by 0.003 eV (3%) on average, and at most by 0.019. A search with about three times the starts, and harder shakes, changed one of 32 cases drawn at random by over 0.01 eV: an interstitial H, by 0.08. None of those guests had a lone pair. Any checks and tests that are quoted were made in another program, our DFT code, on like cells. On 33 cases in semiconductors, the two programs' segregation energies differed on average by 0.005 eV (2%) in r²SCAN and 0.004 (2%) in HSE06, and at most by 0.04 of 1.5 eV.", "doubts": ["Some of these results are doubtful; see the notes after them."], "segregation_energy_on_the_site_nearest_the_fault's_middle_eV": {"r2SCAN": 0.122, "HSE06": 0.136, "PBEsol": 0.112}, "agreement": "The methods agree on the sign. They span 0.024, or 19% of their mean size.", "lowest_site_near_the_fault": {"height_ang": 1.65, "segregation_energy_eV": {"r2SCAN": -0.119, "HSE06": -0.223, "PBEsol": -0.094}}, "sites": [{"height_ang": -0.99, "segregation_energy_eV": {"r2SCAN": 0.122, "HSE06": 0.136, "PBEsol": 0.112}, "r2SCAN": {"without_the_guest": {"stacking": "hexagonal", "neighbours_ang": "3 P at 1.963, 1 P at 1.986"}, "neighbours_ang": "1 P at 2.387, 2 P at 2.393, 1 P at 2.398", "move_off_the_site_ang": 0.07, "bader_charge_e": 0.7, "gap_on_a_mesh_that_misses_the_band_edges_eV": 0.22}}, {"height_ang": 1.65, "segregation_energy_eV": {"r2SCAN": -0.119, "HSE06": -0.223, "PBEsol": -0.094}, "r2SCAN": {"without_the_guest": {"stacking": "cubic", "neighbours_ang": "4 P at 1.963"}, "neighbours_ang": "3 P at 2.401, 1 P at 2.513", "move_off_the_site_ang": 0.2, "gap_on_a_mesh_that_misses_the_band_edges_eV": 0.52}}, {"height_ang": -3.61, "segregation_energy_eV": {"r2SCAN": 0.146}, "r2SCAN": {"without_the_guest": {"stacking": "cubic", "neighbours_ang": "4 P at 1.962"}, "neighbours_ang": "1 P at 2.381, 1 P at 2.388, 2 P at 2.394", "move_off_the_site_ang": 0.09, "gap_on_a_mesh_that_misses_the_band_edges_eV": 0.24}}, {"height_ang": 4.26, "segregation_energy_eV": {"r2SCAN": 0.082}, "r2SCAN": {"without_the_guest": {"stacking": "cubic", "neighbours_ang": "4 P at 1.962"}, "neighbours_ang": "4 P at 2.397", "move_off_the_site_ang": 0.02, "bader_charge_e": 0.7, "gap_on_a_mesh_that_misses_the_band_edges_eV": 0.29}}, {"height_ang": 6.88, "segregation_energy_eV": {"r2SCAN": 0.014}, "r2SCAN": {"without_the_guest": {"stacking": "cubic", "neighbours_ang": "4 P at 1.962"}, "neighbours_ang": "3 P at 2.396, 1 P at 2.400", "move_off_the_site_ang": 0.01, "bader_charge_e": 0.7, "gap_on_a_mesh_that_misses_the_band_edges_eV": 0.33}}, {"height_ang": -8.84, "role": "the reference", "stands_at_eV": 0.0, "r2SCAN": {"without_the_guest": {"stacking": "cubic", "neighbours_ang": "4 P at 1.962"}, "neighbours_ang": "3 P at 2.395, 1 P at 2.399", "move_off_the_site_ang": 0.01, "bader_charge_e": 0.7, "gap_on_a_mesh_that_misses_the_band_edges_eV": 0.34}}], "change_in_the_fault's_energy_for_each_percent_of_those_sites_mJ_per_m2": {"about": "It's an estimate for dilute guests spread at random, with no segregation. One part sums the energies on the 4 atomic planes of B nearest the fault, and is uncertain by about 1.0, from the reference alone. The other is from the fault's own stress, as each per cent changes the lattice by +0.3%, taken as alike along all axes.", "r2SCAN": 8.3, "its_parts": {"from_the_sites": 4.1, "from_the_lattice": 4.2}}, "relaxation_volume_at_the_reference_from_the_cell's_pressure_r2SCAN_ang3": 21.0, "clean_fault_r2SCAN": {"energy_mJ_per_m2": 18.8, "expansion_along_the_normal_ang": 0.023, "volume_for_each_site_ang3": 11.65}, "perfect_crystal_r2SCAN": {"space_group": "F-43m (216)", "unstrained_cell_to_which_the_indices_refer": {"a_ang": 4.532, "b_ang": 4.532, "c_ang": 4.532, "alpha": 90.0, "beta": 90.0, "gamma": 90.0}, "bulk_modulus_at_fixed_shape_and_sites_GPa": 170, "unstrained_gap_on_its_own_denser_mesh_eV": 1.44}, "structures_r2SCAN": {"about": "The atoms are those nearest the guest, in Å from it, with z along the fault's normal.", "cell_ang": [[9.614, -5.551, 0.0], [0.0, 11.101, 0.0], [0.0, 0.0, 36.678]], "at_a_height_of_-0.99_ang": ["Sb 0.000 0.000 0.000", "P 1.972 1.139 -0.717", "P 0.048 -2.275 -0.741", "P -1.946 1.179 -0.741", "P 0.040 0.023 2.397", "B 0.041 -1.883 -2.638", "B -1.611 0.977 -2.638", "B -1.605 -2.835 0.060", "B -3.258 0.027 0.060", "B 1.681 0.971 -2.629", "B 1.689 -2.838 0.063", "B -1.613 2.882 0.063", "B 1.685 2.870 0.062", "B 3.328 0.024 0.062", "B -1.609 0.975 2.761", "B 0.040 -1.881 2.761", "B 1.687 0.973 2.761"], "at_the_reference": ["Sb 0.000 0.000 0.000", "P 1.955 1.128 -0.795", "P -1.947 1.143 -0.802", "P 0.017 -2.258 -0.802", "P 0.010 0.005 2.399", "B -1.633 -2.839 0.008", "B -3.275 0.005 0.008", "B -1.629 2.857 0.008", "B 1.660 -2.841 0.008", "B 0.015 -1.889 -2.698", "B -1.628 0.957 -2.698", "B 1.651 2.853 0.007", "B -1.640 -0.947 2.697", "B 3.297 0.002 0.007", "B 1.654 0.955 -2.697", "B 0.010 1.910 2.697", "B 1.660 -0.948 2.697"]}, "notes_on_the_results": {"doubts": ["The lowest form found isn't the same at every site, so a lower one may have been missed at some."]}, "run_times": ["r²SCAN relaxation of the perfect crystal, in VASP (2 atoms): 55 s on 16 vCPUs (Intel Xeon).", "r²SCAN relaxation of a fault, with single points of it and of the perfect crystal, in VASP (28 atoms): 239 s on 32 vCPUs (AMD EPYC).", "a search of a guest's sites and forms on the learned potential PET-MAD (336 atoms): 247 s on 16 vCPUs (AMD EPYC).", "r²SCAN runs of the wide cell without a guest, in VASP, 2 runs (336 atoms): 541 to 25,003 s each on 32 vCPUs (AMD EPYC).", "r²SCAN relaxation and single point of a guest at one site, in VASP, 42 runs (336 atoms): 5,683 to 16,797 s each on 32 vCPUs (AMD EPYC, Intel Xeon).", "HSE06 single points on r²SCAN's structures, in VASP, 3 runs (336 atoms): 3,617 to 7,736 s each on 32 vCPUs (AMD EPYC, Intel Xeon).", "PBEsol search for the perfect crystal's volume, in VASP (2 atoms): 14 s on 16 vCPUs (AMD EPYC).", "PBEsol single points on r²SCAN's structures, in VASP, 3 runs (336 atoms): 454 to 2,321 s each on 32 vCPUs (AMD EPYC, Intel Xeon)."]}